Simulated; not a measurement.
{"property": "how strain changes a point defect's energies", "host": "β-Ga2O3", "formula": "Ga2O3", "defect": "Ti on a site of Ga paired with an interstitial O", "symbol": "Ti_Ga–O_i", "method": "Plane-wave PAW DFT, in a supercell of 170 sites with one k-point away from Γ, Gaussian smearing of 0.01 eV and no symmetry, at 0 K and without vibrations, dispersion or spin–orbit coupling. Each charge starts from its own lowest site, structure and spin, which a search of many sites, rebonded shapes and random moves had found in r²SCAN and HSE06, without strain and with an older build. HSE06 relaxed the atoms to 0.005 eV/Å without strain, and to 0.01 at each strain of the series. DD-r²SCAN and r²SCAN each moved the atoms again, without strain. Each method has its own lattice and elastic constants, and its cutoff's middle is 510 eV in HSE06, 570 eV in DD-r²SCAN and 570 eV in r²SCAN. DD-r²SCAN is a dielectric-dependent global hybrid on r²SCAN, whose 26.5% of exact exchange is the inverse of r²SCAN's optical permittivity. G₀W₀ gives only the slope of the host's gap, on r²SCAN's orbitals and lattice and among 4×2×2 k-points, and warned that its gap or screening isn't converged. Each relaxed cell was searched for lower electronic states, with an open shell's net spin held. A strained one starts from the unstrained structure and magnetic order, so another form may come lower under strain. Dipoles come from the stress less the perfect supercell's, averaged over the defect's own symmetry. Charged formation energies have Kumagai and Oba's correction, with r²SCAN's static permittivity and its slope in the strain. Their dipoles take the band edge's own slope, in place of the program's estimated offset.", "known_error": "Against measurements, and as a share of their mean size, HSE06 missed the volumes of 12 dopants in Si, Ge, GaAs and diamond by 20% on average, the pressure shifts of 16 levels in Si, Ge, GaAs and InP by 19%, and the traceless dipoles of 6 defects in Si and diamond by 26%, with every clear sign right. Most of those levels' shifts are largely the band's own. No other host was checked, and so no oxide or nitride.", "definitions": "Strain and stress are positive in tension. The conventional cell's a lies along x and its b in the plane of x and y, and tensors are listed as xx, yy, zz, yz, xz and xy. The elastic dipole is minus the formation energy's slope in the strain, with the atoms' chemical potentials fixed. The relaxation volume is that energy's slope in the pressure, where 1 Å³ is 6.24 meV/GPa. It's the crystal's change of volume at a fixed number of sites. An atom's listed neighbours are only its nearest, and may leave out bonds that are over about a tenth longer. A charged defect's values depend on where its electrons go, and have the Fermi level tied to the valence band's top unless they name the conduction band. Where a strain splits either edge, dipoles and slopes take its mean, while the series takes the highest valence state and the lowest conduction one. Under biaxial strain the crystal is a film on the named plane with a free face, and under uniaxial stress a bar along the named direction with free sides, both by linear elasticity. The values hold only for the printed form and its copies under the host's symmetry. Any form on an unlike site or along an unlike bond wasn't strained, though it can lie close in energy and have slopes of the other sign.", "notes": ["At the charge +2: In the search this pair lay above its separated parts at every Fermi level, so it isn't bound, and would last only while they can't move.", "All the methods share a supercell and k-point that needn't have the host's symmetry. Where an unpaired electron has nearly equal orbitals to choose from, that can pick one or turn the dipole.", "At a biaxial strain of +1% in HSE06, the charge +1 may have changed its form, as an atom moved 0.41 Å.", "At a biaxial strain of +2% in HSE06, the charge +1 may have changed its form, as an atom moved 0.42 Å.", "At a biaxial strain of -2% in HSE06, the charge -1 may have changed its form, as an atom moved 0.36 Å."], "host_crystal": {"space_group": "C2/m", "a_b_c_Å": {"HSE06": [12.279, 3.042, 5.808], "DD-r²SCAN": [12.163, 3.017, 5.77], "r²SCAN": [12.256, 3.04, 5.809]}, "β_in_HSE06_degrees": 103.8, "volume_per_atom_Å3": {"HSE06": 10.53, "DD-r²SCAN": 10.28, "r²SCAN": 10.51}, "bulk_modulus_GPa": {"HSE06": 181, "DD-r²SCAN": 197, "r²SCAN": 181}, "elastic_constants_in_HSE06_GPa": {"C11": 246, "C12": 127, "C13": 135, "C15": -19, "C22": 357, "C23": 81, "C25": 14, "C33": 358, "C35": 8, "C44": 52, "C46": 18, "C55": 76, "C66": 99}, "band_gap_eV": {"HSE06": 4.19, "DD-r²SCAN": 5.74, "r²SCAN": 3.02}, "gap_under_pressure_meV_per_GPa": {"HSE06": 46.3, "DD-r²SCAN": 44.7, "r²SCAN": 45.0, "G₀W₀": 53.8}, "dipole_to_add_per_unit_charge_for_the_conduction_band_in_HSE06_eV": [8.4, 7.8, 9.0, 0.0, -0.6, 0.0]}, "states": [{"charge": 2, "net_spin_μB": 1, "structure_in_HSE06": {"point_group_within_0.04_Å": "m", "in_words": "One Ti has 6 O at 1.88 to 2.13 Å and 1 O at 2.45 Å, and lies on a site of Ga, which in the perfect crystal has 6 neighbours at a mean 2.00 Å. One O lies between the sites, with 1 O at 1.31 Å. The host's other largest moves are Ga by 0.42 Å. The largest moments, in μB, are 0.58 on O and 0.26 on O.", "nearest_atoms_Å": ["Ti 0.76 0.00 -0.96", "O -0.77 0.00 0.96", "O -2.08 0.00 1.12", "O 0.63 -1.57 0.07", "O 0.63 1.57 0.07", "O 2.67 0.01 -0.76", "O -1.11 0.00 -1.75", "O 0.94 -1.48 -2.47", "O 0.94 1.48 -2.48", "Ga -2.68 0.00 -0.81"]}, "Bader_charges_and_volumes_in_HSE06": "Ti +2.46 e and 6.8 Å³; O -0.29 e and 9.4 Å³; the perfect host's Ga +2.01 e and 7.7 Å³; the perfect host's O -1.34 e and 12.4 Å³", "elastic_dipole_eV": {"HSE06": [7.7, 12.6, 12.1, 0.0, 0.0, 0.0], "DD-r²SCAN": [9.2, 13.6, 12.9, 0.0, 0.0, 0.0], "r²SCAN": [6.8, 13.0, 11.3, 0.0, 0.3, 0.0]}, "relaxation_volume_Å3": {"HSE06": 9.1, "DD-r²SCAN": 9.3, "r²SCAN": 8.7}, "relaxation_volume_with_the_Fermi_level_at_the_conduction_band_Å3": {"HSE06": 24.0, "DD-r²SCAN": 23.6, "r²SCAN": 23.1}, "slopes_of_the_formation_energy": {"meV_per_%_of_biaxial_strain": {"(0 0 1)": {"HSE06": -130, "DD-r²SCAN": -146, "r²SCAN": -127}}, "meV_per_%_of_strain_under_uniaxial_stress": {"[1 0 0]": {"HSE06": -1, "DD-r²SCAN": -10, "r²SCAN": 6}}}}, {"charge": 1, "net_spin_μB": 0, "structure_in_HSE06": {"point_group_within_0.1_Å": "1", "in_words": "One Ti has 7 O at 1.89 to 2.15 Å, and lies on a site of Ga, which in the perfect crystal has 6 neighbours at a mean 2.00 Å. One O has 1 O at 1.44 Å, 1 Ga at 1.97 Å and 1 Ti at 2.02 Å, and lies 0.55 Å from a site of O, which in the perfect crystal has 3 neighbours at a mean 1.91 Å. One O lies between the sites, with 1 O at 1.44 Å and 1 Ti at 1.98 Å.", "nearest_atoms_Å": ["Ti -0.26 -0.89 0.83", "O -0.46 0.83 -0.20", "O 0.68 0.06 -0.63", "O -0.01 -2.43 -0.24", "O -2.19 -0.90 0.60", "Ga -0.34 2.33 1.06", "O 1.62 -0.90 1.58", "O -0.44 -2.34 2.29", "O -0.43 0.63 2.33"]}, "Bader_charges_and_volumes_in_HSE06": "Ti +2.42 e and 6.7 Å³; O -0.74 e and 9.4 Å³; O -0.63 e and 10.2 Å³", "elastic_dipole_eV": {"HSE06": [7.2, 10.2, 10.2, 1.3, -1.5, -1.0], "DD-r²SCAN": [8.1, 11.4, 10.8, 1.2, -1.5, -1.3], "r²SCAN": [7.3, 10.5, 10.2, 1.1, -1.5, -1.1]}, "relaxation_volume_Å3": {"HSE06": 7.8, "DD-r²SCAN": 7.9, "r²SCAN": 7.9}, "relaxation_volume_with_the_Fermi_level_at_the_conduction_band_Å3": {"HSE06": 15.2, "DD-r²SCAN": 15.1, "r²SCAN": 15.1}, "slopes_of_the_formation_energy": {"meV_per_%_of_biaxial_strain": {"(0 0 1)": {"HSE06": -110, "DD-r²SCAN": -125, "r²SCAN": -111}}, "meV_per_%_of_strain_under_uniaxial_stress": {"[1 0 0]": {"HSE06": -4, "DD-r²SCAN": -8, "r²SCAN": -3}}}}, {"charge": -1, "net_spin_μB": 0, "structure_in_HSE06": {"point_group_within_0.1_Å": "m", "in_words": "One Ti has 5 O at 1.88 to 2.01 Å and 2 O at 2.38 to 2.39 Å, and lies 0.37 Å from a site of Ga, which in the perfect crystal has 6 neighbours at a mean 2.00 Å. One O lies between the sites, with 1 Ti at 1.88 Å, 2 Ga at 1.92 Å and 2 O at 2.21 to 2.22 Å. The host's other largest moves are O by 0.49 Å, O by 0.39 Å and O by 0.39 Å.", "nearest_atoms_Å": ["Ti 0.39 0.00 -0.86", "O -0.37 0.00 0.86", "Ga 0.58 1.43 1.71", "O 0.46 1.79 -0.15", "O 0.46 -1.78 -0.15", "Ga 0.58 -1.44 1.72", "O -1.36 0.00 -1.77", "O 2.40 0.00 -0.83", "O -2.74 0.00 1.27", "O 0.66 -1.55 -2.65", "O 0.67 1.56 -2.65"]}, "Bader_charges_and_volumes_in_HSE06": "Ti +2.38 e and 7.0 Å³; O -1.23 e and 10.7 Å³", "elastic_dipole_eV": {"HSE06": [12.6, 16.4, 13.5, 0.0, -3.5, 0.0], "DD-r²SCAN": [13.5, 17.7, 14.3, 0.0, -4.1, 0.0], "r²SCAN": [13.2, 16.9, 13.8, 0.0, -3.4, 0.0]}, "relaxation_volume_Å3": {"HSE06": 12.3, "DD-r²SCAN": 12.0, "r²SCAN": 12.7}, "relaxation_volume_with_the_Fermi_level_at_the_conduction_band_Å3": {"HSE06": 4.9, "DD-r²SCAN": 4.9, "r²SCAN": 5.4}, "slopes_of_the_formation_energy": {"meV_per_%_of_biaxial_strain": {"(0 0 1)": {"HSE06": -204, "DD-r²SCAN": -216, "r²SCAN": -209}}, "meV_per_%_of_strain_under_uniaxial_stress": {"[1 0 0]": {"HSE06": -23, "DD-r²SCAN": -23, "r²SCAN": -25}}}}], "levels": [{"transition": "(+2/+1)", "notes": ["In r²SCAN it lies outside the gap."], "above_the_valence_band_eV": {"HSE06": 0.72, "DD-r²SCAN": 1.36, "r²SCAN": -0.16}, "growth_of_its_distance_from_the_valence_band_meV_per_GPa": {"HSE06": -8, "DD-r²SCAN": -9, "r²SCAN": -5}, "growth_of_its_distance_from_the_conduction_band_meV_per_GPa": {"HSE06": 55, "DD-r²SCAN": 53, "r²SCAN": 50}}, {"transition": "(+1/-1)", "above_the_valence_band_eV": {"HSE06": 2.44, "DD-r²SCAN": 3.13, "r²SCAN": 1.53}, "growth_of_its_distance_from_the_valence_band_meV_per_GPa": {"HSE06": 14, "DD-r²SCAN": 13, "r²SCAN": 15}, "growth_of_its_distance_from_the_conduction_band_meV_per_GPa": {"HSE06": 32, "DD-r²SCAN": 32, "r²SCAN": 30}}], "agreement_of_the_methods": "Each of the defect's volumes and slopes has 3 methods. Of the 15 that aren't close to zero, they differ on the sign of 1 (the uniaxial slope for the charge +2 on [1 0 0]), and their range is a median 9% of the largest size. They agree on the order of the charges' volumes.", "series_in_HSE06": {"hydrostatic_pressure": {"volume_change_%": [-1.5, 0.0, 1.5], "pressure_GPa": [2.8, 0.0, -2.63], "band_gap_eV": [4.316, 4.19, 4.065], "charge_+2": {"change_in_formation_energy_meV": [158, 0, -154], "the_same_at_the_conduction_band_meV": [410, 0, -404], "mean_distance_from_Ti_to_its_4_nearest_O_Å": [1.923, 1.929, 1.935], "mean_distance_from_O_to_its_1_nearest_O_Å": [1.31, 1.311, 1.311]}, "charge_+1": {"change_in_formation_energy_meV": [136, 0, -134], "the_same_at_the_conduction_band_meV": [262, 0, -259], "mean_distance_from_Ti_to_its_6_nearest_O_Å": [1.982, 1.986, 1.989], "mean_distance_from_O_to_its_1_nearest_O_Å": [1.443, 1.444, 1.44]}, "charge_-1": {"change_in_formation_energy_meV": [210, 0, -205], "mean_distance_from_Ti_to_its_5_nearest_O_Å": [1.939, 1.943, 1.947], "mean_distance_from_O_to_its_1_nearest_Ti_Å": [1.886, 1.882, 1.878]}, "(+2/+1)_above_the_valence_band_eV": [0.698, 0.72, 0.74], "(+1/-1)_above_the_valence_band_eV": [2.474, 2.438, 2.402]}, "biaxial_strain_on_(0 0 1)": {"strain_%": [-2.0, -1.0, 0.0, 1.0, 2.0], "stress_GPa": [-7.17, -3.62, 0.0, 3.62, 7.17], "volume_change_per_unit_strain": 1.39, "band_gap_eV": [4.386, 4.293, 4.19, 4.038, 3.861], "rise_of_the_valence_top_beyond_its_mean_slope_meV": [-2, -1, 0, 41, 98], "charge_+2": {"change_in_formation_energy_meV": [265, 131, 0, -46, -51], "the_same_at_the_conduction_band_meV": [657, 337, 0, -350, -709], "mean_distance_from_Ti_to_its_4_nearest_O_Å": [1.919, 1.923, 1.929, 1.936, 1.944], "mean_distance_from_O_to_its_1_nearest_O_Å": [1.313, 1.312, 1.311, 1.31, 1.309]}, "charge_+1": {"change_in_formation_energy_meV": [226, 108, 0, -92, -175], "the_same_at_the_conduction_band_meV": [422, 211, 0, -244, -504], "mean_distance_from_Ti_to_its_6_nearest_O_Å": [1.973, 1.978, 1.986, 2.019, 2.027], "mean_distance_from_O_to_its_1_nearest_O_Å": [1.436, 1.44, 1.444, 1.41, 1.411]}, "charge_-1": {"change_in_formation_energy_meV": [362, 205, 0, -243, -500], "mean_distance_from_Ti_to_its_5_nearest_O_Å": [1.944, 1.939, 1.943, 1.949, 1.956], "mean_distance_from_O_to_its_1_nearest_Ti_Å": [2.002, 1.904, 1.882, 1.863, 1.846]}, "(+2/+1)_above_the_valence_band_eV": [0.682, 0.698, 0.72, 0.674, 0.596], "(+1/-1)_above_the_valence_band_eV": [2.505, 2.486, 2.438, 2.362, 2.275]}, "uniaxial_stress_along_[1 0 0]": {"strain_%": [-1.0, 0.0, 1.0], "stress_GPa": [-1.6, 0.0, 1.59], "volume_change_per_unit_strain": 0.39, "band_gap_eV": [4.221, 4.19, 4.157], "charge_+2": {"change_in_formation_energy_meV": [1, 0, 4], "the_same_at_the_conduction_band_meV": [63, 0, -62], "mean_distance_from_Ti_to_its_4_nearest_O_Å": [1.925, 1.929, 1.933], "mean_distance_from_O_to_its_1_nearest_O_Å": [1.31, 1.311, 1.311]}, "charge_+1": {"change_in_formation_energy_meV": [3, 0, -5], "the_same_at_the_conduction_band_meV": [34, 0, -38], "mean_distance_from_Ti_to_its_6_nearest_O_Å": [1.983, 1.986, 2.002], "mean_distance_from_O_to_its_1_nearest_O_Å": [1.443, 1.444, 1.425]}, "charge_-1": {"change_in_formation_energy_meV": [22, 0, -24], "mean_distance_from_Ti_to_its_5_nearest_O_Å": [1.941, 1.943, 1.946], "mean_distance_from_O_to_its_1_nearest_Ti_Å": [1.888, 1.882, 1.877]}, "(+2/+1)_above_the_valence_band_eV": [0.722, 0.72, 0.711], "(+1/-1)_above_the_valence_band_eV": [2.447, 2.438, 2.428]}}, "run_times": ["HSE06 relaxation and search for lower states of the perfect supercell, in the DFT code (170 atoms): 29 s on one H200.", "HSE06 relaxation and search for lower states, in the DFT code, 3 runs (171 atoms): 30 to 42 s each on one H100.", "HSE06 relaxations and searches for lower states under strain of the perfect supercell, in the DFT code, 2 runs (170 atoms): 53 to 57 s each on one H200.", "HSE06 relaxations and searches for lower states under strain of the perfect supercell, in the DFT code (170 atoms): 91 s on one H100.", "HSE06 relaxations and searches for lower states under strain, in the DFT code, 3 runs (171 atoms): 197 to 361 s each on one H100.", "DD-r²SCAN relaxation and search for lower states of the perfect supercell, in the DFT code (170 atoms): 42 s on one H200.", "DD-r²SCAN relaxation and search for lower states, in the DFT code, 3 runs (171 atoms): 47 to 63 s each on one H100.", "r²SCAN relaxation and search for lower states of the perfect supercell, in the DFT code (170 atoms): 139 s on 8 vCPUs (AMD EPYC).", "r²SCAN relaxation and search for lower states, in the DFT code, 3 runs (171 atoms): 415 to 930 s each on 8 vCPUs (Intel Xeon)."]}